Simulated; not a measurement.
{"formula": "Sr7Y6SeF30", "space_group": "R-3", "property": "spontaneous polarisation and its reversal", "method": {"name": "the symmetry of the structure as r²SCAN relaxed it, within 0.03 Å", "program": "dft", "known_error": "A shallow polar well can be lost in this method, as that of SbSI, a real ferroelectric, was in our tests."}, "notes": ["The remaining notes are on the crystal's structure and ground state.", "The gap of a halide in r²SCAN is typically 25 to 35% too narrow, by our tests."], "structure": {"cell": {"a": 14.469, "c": 9.849}, "sites": [["Sr", "3a", 0, 0, 0], ["Sr", "18f", 0.0108, 0.4353, 0.6722], ["Y", "18f", 0.0521, 0.8668, 0.3246], ["Se", "3b", 0, 0, 0.5], ["F", "18f", 0.0235, 0.4424, 0.9245], ["F", "18f", 0.0282, 0.4257, 0.422], ["F", "18f", 0.0394, 0.8996, 0.7528], ["F", "18f", 0.0511, 0.8651, 0.087], ["F", "18f", 0.0579, 0.2319, 0.5038]], "relaxed_in": "r²SCAN", "starting_structure": "a guess, made by putting other elements into another crystal's structure, and relaxing or resizing it with learned potentials"}, "values": {"spontaneous_polarisation_μC_per_cm2": 0}, "ground_state": {"method": "r²SCAN", "program": "dft", "energy_above_hull_meV_per_atom": 0, "magnetic_order": "none"}, "notes_on_the_results": {"notes": ["The polar starting structure relaxes into one that isn't polar, and so has nothing to reverse.", "The remaining notes are on the crystal's structure and ground state.", "The crystal's relaxation began in space group R3 with 44 atoms in the primitive cell, and ended within 0.03 Å of the higher symmetry of space group R-3."]}}